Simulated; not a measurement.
{"property": "how strain changes a point defect's energies", "host": "rutile SnO2", "formula": "SnO2", "defect": "Al on a site of Sn paired with F on a site of O", "symbol": "Al_Sn–F_O", "method": "Plane-wave PAW DFT, in a supercell of 120 sites with one k-point away from Γ, Gaussian smearing of 0.01 eV and no symmetry, at 0 K and without vibrations, dispersion or spin–orbit coupling. Each charge starts from its own lowest site, structure and spin, which a search of many sites, rebonded shapes and random moves had found in r²SCAN and HSE06, without strain and with an older build. HSE06 relaxed the atoms to 0.005 eV/Å without strain, and to 0.01 at each strain of the series. DD-r²SCAN, r²SCAN and HSEsol each moved the atoms again, without strain. Each method has its own lattice and elastic constants, and its cutoff's middle is 510 eV in HSE06, 570 eV in DD-r²SCAN, 570 eV in r²SCAN and 570 eV in HSEsol. DD-r²SCAN is a dielectric-dependent global hybrid on r²SCAN, whose 24.3% of exact exchange is the inverse of r²SCAN's optical permittivity. G₀W₀ gives only the slope of the host's gap, on r²SCAN's orbitals and lattice and among 4×4×4 k-points, and warned that its gap or screening isn't converged. Each relaxed cell was searched for lower electronic states, with an open shell's net spin held. A strained one starts from the unstrained structure and magnetic order, so another form may come lower under strain. Dipoles come from the stress less the perfect supercell's, averaged over the defect's own symmetry. Charged formation energies have Kumagai and Oba's correction, with r²SCAN's static permittivity and its slope in the strain. Their dipoles take the band edge's own slope, in place of the program's estimated offset.", "known_error": "Against measurements, and as a share of their mean size, HSE06 missed the volumes of 12 dopants in Si, Ge, GaAs and diamond by 20% on average, the pressure shifts of 16 levels in Si, Ge, GaAs and InP by 19%, and the traceless dipoles of 6 defects in Si and diamond by 26%, with every clear sign right. Most of those levels' shifts are largely the band's own. No other host was checked, and so no oxide or nitride.", "definitions": "Strain and stress are positive in tension. The conventional cell's a lies along x and its b in the plane of x and y, and tensors are listed as xx, yy, zz, yz, xz and xy. The elastic dipole is minus the formation energy's slope in the strain, with the atoms' chemical potentials fixed. The relaxation volume is that energy's slope in the pressure, where 1 Å³ is 6.24 meV/GPa. It's the crystal's change of volume at a fixed number of sites. An atom's listed neighbours are only its nearest, and may leave out bonds that are over about a tenth longer. A charged defect's values depend on where its electrons go, and have the Fermi level tied to the valence band's top unless they name the conduction band. Where a strain splits either edge, dipoles and slopes take its mean, while the series takes the highest valence state and the lowest conduction one. Under biaxial strain the crystal is a film on the named plane with a free face, and under uniaxial stress a bar along the named direction with free sides, both by linear elasticity. The values hold only for the printed form and its copies under the host's symmetry. Any form on an unlike site or along an unlike bond wasn't strained, though it can lie close in energy and have slopes of the other sign.", "notes": ["All the methods share a supercell and k-point that needn't have the host's symmetry. Where an unpaired electron has nearly equal orbitals to choose from, that can pick one or turn the dipole.", "r²SCAN has no value for the charge +1, since its spin was shared out differently."], "host_crystal": {"space_group": "P4_2/mnm", "a_b_c_Å": {"HSE06": [4.755, 4.755, 3.188], "DD-r²SCAN": [4.721, 4.721, 3.172], "r²SCAN": [4.76, 4.76, 3.201], "HSEsol": [4.718, 4.718, 3.172]}, "volume_per_atom_Å3": {"HSE06": 12.01, "DD-r²SCAN": 11.78, "r²SCAN": 12.08, "HSEsol": 11.77}, "bulk_modulus_GPa": {"HSE06": 206, "DD-r²SCAN": 227, "r²SCAN": 203, "HSEsol": 220}, "elastic_constants_in_HSE06_GPa": {"C11": 259, "C12": 173, "C13": 155, "C33": 454, "C44": 101, "C66": 206}, "band_gap_eV": {"HSE06": 2.94, "DD-r²SCAN": 4.32, "r²SCAN": 1.78, "HSEsol": 3.08}, "gap_under_pressure_meV_per_GPa": {"HSE06": 55.0, "DD-r²SCAN": 53.7, "r²SCAN": 53.5, "HSEsol": 53.4, "G₀W₀": 69.0}, "dipole_to_add_per_unit_charge_for_the_conduction_band_in_HSE06_eV": [10.5, 10.5, 15.2, 0.0, 0.0, 0.0]}, "states": [{"charge": 1, "net_spin_μB": 1, "structure_in_HSE06": {"point_group_within_0.04_Å": "m", "in_words": "One F has 2 Sn at 2.18 to 2.19 Å, 1 Al at 2.19 Å and 1 O at 2.54 Å, and lies on a site of O, which in the perfect crystal has 3 neighbours at a mean 2.06 Å. One Al has 5 O at 1.85 to 2.03 Å and 1 F at 2.19 Å, and lies 0.25 Å from a site of Sn, which in the perfect crystal has 6 neighbours at a mean 2.06 Å. The largest moments, in μB, are 0.82 on O.", "nearest_atoms_Å": ["Al 0.54 -0.54 0.78", "F -0.54 0.54 -0.78", "O 1.29 -1.29 2.29", "O 1.26 -1.26 -0.76", "O -0.99 -1.71 0.77", "O 1.70 1.00 0.77", "O -0.50 0.51 2.17", "Sn 0.46 -0.45 -2.45", "Sn -2.08 2.09 -0.84"]}, "Bader_charges_and_volumes_in_HSE06": "F -0.83 e and 12.4 Å³; Al +2.60 e and 3.5 Å³; the perfect host's O -1.32 e and 13.1 Å³; the perfect host's Sn +2.64 e and 9.8 Å³", "elastic_dipole_eV": {"HSE06": [-7.1, -7.1, -10.3, -0.6, 0.6, -9.6], "DD-r²SCAN": [-7.6, -7.6, -10.7, -0.6, 0.6, -10.3], "HSEsol": [-7.7, -7.7, -10.9, -0.6, 0.6, -9.1]}, "relaxation_volume_Å3": {"HSE06": -5.9, "DD-r²SCAN": -5.8, "HSEsol": -6.0}, "relaxation_volume_with_the_Fermi_level_at_the_conduction_band_Å3": {"HSE06": 2.9, "DD-r²SCAN": 2.9, "HSEsol": 2.5}, "slopes_of_the_formation_energy": {"meV_per_%_of_biaxial_strain": {"(0 0 1)": {"HSE06": 71, "DD-r²SCAN": 78, "HSEsol": 79}}, "meV_per_%_of_strain_under_uniaxial_stress": {"[1 0 0]": {"HSE06": 15, "DD-r²SCAN": 16, "HSEsol": 16}}}}, {"charge": 0, "net_spin_μB": 0, "structure_in_HSE06": {"point_group_within_0.1_Å": "mm2", "in_words": "One Al has 5 O at 1.83 to 1.93 Å, and lies 0.24 Å from a site of Sn, which in the perfect crystal has 6 neighbours at a mean 2.06 Å. One F has 2 Sn at 2.16 Å and 1 Al at 2.27 Å, and lies on a site of O, which in the perfect crystal has 3 neighbours at a mean 2.06 Å.", "nearest_atoms_Å": ["Al -0.81 -0.80 0.00", "F 0.81 0.80 0.00", "O -2.11 -2.08 0.00", "O -1.52 0.24 1.46", "O 0.23 -1.52 -1.46", "O 0.23 -1.52 1.46", "O -1.52 0.24 -1.46", "Sn 1.80 1.79 -1.65", "Sn 1.80 1.79 1.65"]}, "Bader_charges_and_volumes_in_HSE06": "Al +2.59 e and 3.5 Å³; F -0.81 e and 12.4 Å³", "elastic_dipole_eV": {"HSE06": [-7.8, -7.8, -12.8, 0.0, 0.0, 8.0], "DD-r²SCAN": [-8.6, -8.6, -13.6, 0.0, 0.0, 7.8], "r²SCAN": [-8.2, -8.2, -12.9, 0.0, 0.0, 7.6], "HSEsol": [-8.4, -8.4, -13.1, 0.0, 0.0, 7.6]}, "relaxation_volume_Å3": {"HSE06": -6.7, "DD-r²SCAN": -6.7, "r²SCAN": -7.1, "HSEsol": -6.8}, "slopes_of_the_formation_energy": {"meV_per_%_of_biaxial_strain": {"(0 0 1)": {"HSE06": 69, "DD-r²SCAN": 78, "r²SCAN": 75, "HSEsol": 76}}, "meV_per_%_of_strain_under_uniaxial_stress": {"[1 0 0]": {"HSE06": 14, "DD-r²SCAN": 16, "r²SCAN": 15, "HSEsol": 15}}}}], "levels": [{"transition": "(+1/0)", "notes": ["These charges' lowest forms are different centres, on unlike sites, along unlike axes or with their parts exchanged. So this level and its shifts hold only if the defect can move from one to the other."], "above_the_valence_band_eV": {"HSE06": 0.37, "DD-r²SCAN": 0.99, "HSEsol": 0.29}, "growth_of_its_distance_from_the_valence_band_meV_per_GPa": {"HSE06": -5, "DD-r²SCAN": -6, "HSEsol": -4}, "growth_of_its_distance_from_the_conduction_band_meV_per_GPa": {"HSE06": 60, "DD-r²SCAN": 60, "HSEsol": 58}}], "agreement_of_the_methods": "Each of the defect's volumes and slopes has 3 to 4 methods. Of the 9 that aren't close to zero, they agree on every sign, and their range is a median 7% of the largest size. They agree on the order of the charges' volumes.", "series_in_HSE06": {"hydrostatic_pressure": {"volume_change_%": [-1.5, 0.0, 1.5], "pressure_GPa": [3.22, 0.0, -2.96], "band_gap_eV": [3.117, 2.944, 2.778], "charge_+1": {"change_in_formation_energy_meV": [-120, 0, 107], "the_same_at_the_conduction_band_meV": [52, 0, -60], "mean_distance_from_F_to_its_2_nearest_Sn_Å": [2.174, 2.185, 2.193], "mean_distance_from_Al_to_its_5_nearest_O_Å": [1.905, 1.916, 1.927]}, "charge_0": {"change_in_formation_energy_meV": [-137, 0, 122], "mean_distance_from_Al_to_its_5_nearest_O_Å": [1.903, 1.912, 1.92], "mean_distance_from_F_to_its_2_nearest_Sn_Å": [2.159, 2.16, 2.157]}, "(+1/0)_between_different_centres_above_the_valence_band_eV": [0.352, 0.369, 0.384]}, "biaxial_strain_on_(0 0 1)": {"strain_%": [-2.0, -1.0, 0.0, 1.0, 2.0], "stress_GPa": [-6.99, -3.38, 0.0, 3.14, 6.02], "volume_change_per_unit_strain": 1.32, "band_gap_eV": [3.184, 3.058, 2.944, 2.844, 2.76], "rise_of_the_valence_top_beyond_its_mean_slope_meV": [-8, -2, 0, -2, -9], "charge_+1": {"change_in_formation_energy_meV": [-180, -80, 0, 58, 91], "the_same_at_the_conduction_band_meV": [60, 34, 0, -42, -93], "mean_distance_from_F_to_its_2_nearest_Sn_Å": [2.156, 2.17, 2.185, 2.205, 2.235], "mean_distance_from_Al_to_its_5_nearest_O_Å": [1.898, 1.907, 1.916, 1.926, 1.937]}, "charge_0": {"change_in_formation_energy_meV": [-188, -82, 0, 56, 89], "mean_distance_from_Al_to_its_5_nearest_O_Å": [1.911, 1.911, 1.912, 1.912, 1.913], "mean_distance_from_F_to_its_2_nearest_Sn_Å": [2.196, 2.179, 2.16, 2.143, 2.128]}, "(+1/0)_between_different_centres_above_the_valence_band_eV": [0.361, 0.367, 0.369, 0.367, 0.367]}, "uniaxial_stress_along_[1 0 0]": {"strain_%": [-1.0, 0.0, 1.0], "stress_GPa": [-1.34, 0.0, 1.36], "volume_change_per_unit_strain": 0.27, "band_gap_eV": [2.968, 2.944, 2.923], "charge_+1": {"change_in_formation_energy_meV": [-18, 0, 11], "the_same_at_the_conduction_band_meV": [6, 0, -10], "mean_distance_from_F_to_its_2_nearest_Sn_Å": [2.181, 2.185, 2.188], "mean_distance_from_Al_to_its_5_nearest_O_Å": [1.914, 1.916, 1.918]}, "charge_0": {"change_in_formation_energy_meV": [-15, 0, 14], "mean_distance_from_Al_to_its_5_nearest_O_Å": [1.912, 1.912, 1.912], "mean_distance_from_F_to_its_2_nearest_Sn_Å": [2.164, 2.16, 2.156]}, "(+1/0)_between_different_centres_above_the_valence_band_eV": [0.372, 0.369, 0.371]}}, "run_times": ["HSE06 relaxation and search for lower states of the perfect supercell, in the DFT code (120 atoms): 27 s on one H200.", "HSE06 relaxation and search for lower states, in the DFT code, 2 runs (120 atoms): 24 to 28 s each on one H100.", "HSE06 relaxations and searches for lower states under strain of the perfect supercell, in the DFT code, 2 runs (120 atoms): 42 to 43 s each on one H200.", "HSE06 relaxations and searches for lower states under strain of the perfect supercell, in the DFT code (120 atoms): 67 s on one H100.", "HSE06 relaxations and searches for lower states under strain, in the DFT code, 2 runs (120 atoms): 145 to 163 s each on one H100.", "DD-r²SCAN relaxation and search for lower states of the perfect supercell, in the DFT code (120 atoms): 31 s on one H200.", "DD-r²SCAN relaxation and search for lower states, in the DFT code, 2 runs (120 atoms): 32 to 35 s each on one H100.", "r²SCAN relaxation and search for lower states of the perfect supercell, in the DFT code (120 atoms): 69 s on 8 vCPUs (AMD EPYC).", "r²SCAN relaxation and search for lower states, in the DFT code, 2 runs (120 atoms): 152 to 429 s each on 8 vCPUs (Intel Xeon).", "HSEsol relaxation and search for lower states of the perfect supercell, in the DFT code (120 atoms): 30 s on one H200.", "HSEsol relaxation and search for lower states, in the DFT code, 2 runs (120 atoms): 43 to 74 s each on one H100."]}